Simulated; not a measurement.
{"series": "Ni in place of Ru at the dislocations of Ru", "what_changes": "the dislocation", "about": "These values are gathered from the members' own records, and the series may have further members that aren't given here. A pair of members is compared in the methods that have both. The methods disagree on it if two put it in opposite orders, each by more than any stated margin, and it's otherwise too close to tell if one is within that margin. Signs are counted likewise. A percentage is null where the mean size is within the margin. Agreement between methods doesn't show that they're right.", "quantities": [{"quantity": "the binding energy at the best place found, in eV (positive for attraction)", "methods_and_checks": ["Plane-wave PAW DFT, on periodic arrays of dislocations 1 to 4 nm apart. PBEsol relaxed the structures, or RPBE those of Fe, Co and Ni, and the other methods are single points. This kind of calculation narrowly missed its check against measurements. r²SCAN gave 9 of 13 bindings within a factor of 1.5 (median error 18%), while H in Al, N in Fe, O in Ta and Ag in Al were 36 to 70% too weak. Differences between like cases had 13 of 16 signs right, but a median error of 53%, where 50% was allowed. That covers only the hosts Al, Fe, Ni, Cu, Ag, Ta and W."], "members": [{"member": "basal ⟨a⟩ edge dislocation"}, {"member": "prismatic ⟨a⟩ edge dislocation", "PBEsol": 0.7, "RPBE": 0.6}]}]}